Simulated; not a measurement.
{"property": "segregation of a dopant, solute or vacancy to a planar fault", "host": "GaP", "host_structure": "zinc-blende", "fault": "coherent twin boundary on (1 1 1)", "guest": "S on a site of P, at a charge of +1", "series": ["Guests on sites of P at the coherent twin boundary on (1 1 1) in zinc-blende GaP"], "definition": "A segregation energy is that of the cell with the guest at a site, less that with it at the reference, 8.3 Å from the fault's middle. A negative one means that the fault binds the guest. The twin is a rotated one, which keeps the crystal's polarity. The cell has a uniform background of opposite charge, and no free carriers. The record is for this charge alone, which needn't be the stable one. The fault is polar: in r²SCAN an electron's potential energy steps by −0.003 eV across it, as the height rises towards the cation face. So a positive guest lies 0.003 eV higher anywhere above the fault, until free carriers screen the step. Its energies are shifted to count from the crystal on the other side, with the repeated cell's own field taken out. Every method takes r²SCAN's step, so they agree more than they otherwise would. ", "method": "r²SCAN in VASP 6.6.1, with plane waves and PAW, in a fixed periodic cell of 288 sites, in which the faults lie 19 Å apart and the guest 13.4 Å from its images. The learned potential PET-MAD, which knows no charge, relaxed 24 starts, with the guest or its neighbours pushed off each site. r²SCAN relaxed every atom, from each ideal site, shaken and without symmetry. It took the PAW files P, Ga and S, and our own optimiser moved the atoms. Any Bader charges are critic2's, on VASP's grid, and any moments are within the PAW spheres. The plane waves had a cutoff of 350 eV, with Gaussian smearing of 0.01 eV, and energies are taken to zero width. The k-mesh was 2×2×1, shifted off Γ. Each final structure was run with and without spin, unless it had closed shells and a gap of over 0.4 eV, and the lower state kept. HSE06 and PBEsol repeated the main sites as single points on r²SCAN's structures, at 350 and 350 eV. The structures were scaled by 1.001 for PBEsol, which brings the pure host to that functional's own volume. HSE06 began from r²SCAN's spin, at the one k-point (¼, ¼, ¼) and with a coarser grid for the orbitals, and its energies add r²SCAN's change from those to its own mesh and grid. There is no spin–orbit coupling, and no vibration or temperature. Neighbours are listed out to 2.89 Å, or to 1.22 times the nearest one's distance if that is more. The clean fault's and the perfect crystal's values are from smaller cells, with their own meshes and cutoffs. VASP's warning BRMIX is harmless where it comes from starting a charged cell with neutral atoms' densities.", "known_errors": "No segregation energy has been checked against a measurement. Wider or longer cells moved ten guests' energies by 0.003 eV (3%) on average, and at most by 0.019. A search with about three times the starts, and harder shakes, changed one of 32 cases drawn at random by over 0.01 eV: an interstitial H, by 0.08. None of those guests had a lone pair. Any checks and tests that are quoted were made in another program, our DFT code, on like cells. On 33 cases in semiconductors, the two programs' segregation energies differed on average by 0.005 eV (2%) in r²SCAN and 0.004 (2%) in HSE06, and at most by 0.04 of 1.5 eV.", "segregation_energy_on_the_site_nearest_the_fault's_middle_eV": {"r2SCAN": -0.02, "HSE06": -0.017, "PBEsol": -0.019}, "agreement": "The methods agree on the sign. They span 0.003, or 16% of their mean size.", "sites": [{"height_ang": 1.19, "segregation_energy_eV": {"r2SCAN": -0.02, "HSE06": -0.017, "PBEsol": -0.019}, "r2SCAN": {"without_the_guest": {"stacking": "hexagonal", "neighbours_ang": "3 Ga at 2.368, 1 Ga at 2.378"}, "neighbours_ang": "3 Ga at 2.457, 1 Ga at 2.471", "move_off_the_site_ang": 0.0, "bader_charge_e": -0.9, "gap_on_a_mesh_that_misses_the_band_edges_eV": 1.78}}, {"height_ang": -1.98, "segregation_energy_eV": {"r2SCAN": 0.001, "HSE06": 0.003, "PBEsol": 0.001}, "r2SCAN": {"without_the_guest": {"stacking": "cubic", "neighbours_ang": "4 Ga at 2.368"}, "neighbours_ang": "4 Ga at 2.457", "move_off_the_site_ang": 0.0, "bader_charge_e": -0.9, "gap_on_a_mesh_that_misses_the_band_edges_eV": 1.71}}, {"height_ang": 4.35, "segregation_energy_eV": {"r2SCAN": 0.005}, "r2SCAN": {"without_the_guest": {"stacking": "cubic", "neighbours_ang": "4 Ga at 2.367"}, "neighbours_ang": "4 Ga at 2.457", "move_off_the_site_ang": 0.0, "bader_charge_e": -0.9, "gap_on_a_mesh_that_misses_the_band_edges_eV": 1.83}}, {"height_ang": -5.14, "segregation_energy_eV": {"r2SCAN": -0.001}, "r2SCAN": {"without_the_guest": {"stacking": "cubic", "neighbours_ang": "4 Ga at 2.367"}, "neighbours_ang": "4 Ga at 2.457", "move_off_the_site_ang": 0.01, "bader_charge_e": -0.9, "gap_on_a_mesh_that_misses_the_band_edges_eV": 1.83}}, {"height_ang": 7.5, "segregation_energy_eV": {"r2SCAN": 0.002}, "r2SCAN": {"without_the_guest": {"stacking": "cubic", "neighbours_ang": "4 Ga at 2.367"}, "neighbours_ang": "4 Ga at 2.457", "move_off_the_site_ang": 0.0, "bader_charge_e": -0.9, "gap_on_a_mesh_that_misses_the_band_edges_eV": 1.83}}, {"height_ang": -8.29, "role": "the reference", "stands_at_eV": 0.0, "r2SCAN": {"without_the_guest": {"stacking": "cubic", "neighbours_ang": "4 Ga at 2.367"}, "neighbours_ang": "4 Ga at 2.457", "move_off_the_site_ang": 0.0, "bader_charge_e": -0.9, "gap_on_a_mesh_that_misses_the_band_edges_eV": 1.84}}], "clean_fault_r2SCAN": {"energy_mJ_per_m2": 20.4, "expansion_along_the_normal_ang": 0.013, "volume_for_each_site_ang3": 20.43}, "perfect_crystal_r2SCAN": {"space_group": "F-43m (216)", "unstrained_cell_to_which_the_indices_refer": {"a_ang": 5.466, "b_ang": 5.466, "c_ang": 5.466, "alpha": 90.0, "beta": 90.0, "gamma": 90.0}, "bulk_modulus_at_fixed_shape_and_sites_GPa": 91, "unstrained_gap_on_its_own_denser_mesh_eV": 1.9}, "structures_r2SCAN": {"about": "The atoms are those nearest the guest, in Å from it, with z along the fault's normal.", "cell_ang": [[11.596, -6.695, 0.0], [0.0, 13.39, 0.0], [0.0, 0.0, 37.899]], "at_a_height_of_1.19_ang": ["S 0.000 0.000 0.000", "Ga 0.000 -2.315 0.820", "Ga -2.005 1.158 0.820", "Ga 2.007 1.158 0.821", "Ga 0.000 0.000 -2.471", "P 0.001 -2.219 3.163", "P -1.922 1.111 3.162", "P 1.924 1.111 3.163", "P -1.944 -3.341 -0.009", "P -3.865 -0.013 -0.009", "P -1.920 3.354 -0.009", "P 1.922 3.354 -0.009", "P 3.866 -0.013 -0.009", "P 1.945 -3.341 -0.009", "P 1.942 1.121 -3.165", "P -1.943 1.121 -3.165", "P 0.000 -2.244 -3.165"], "at_the_reference": ["S 0.000 0.000 0.000", "Ga -2.004 -1.157 0.821", "Ga 2.004 -1.158 0.821", "Ga 0.000 2.315 0.821", "Ga 0.001 -0.001 -2.458", "P 3.864 0.011 -0.011", "P 1.920 -1.109 3.164", "P 1.942 3.341 -0.011", "P -1.923 -1.109 3.163", "P -3.865 0.011 -0.011", "P -0.001 2.220 3.164", "P -1.924 -3.353 -0.010", "P 1.923 -3.353 -0.011", "P -1.941 1.120 -3.150", "P -1.943 3.342 -0.011", "P 1.943 1.120 -3.150", "P 0.001 -2.244 -3.151"]}, "run_times": ["r²SCAN relaxation of the perfect crystal, in VASP (2 atoms): 101 s on 16 vCPUs (AMD EPYC).", "r²SCAN relaxation of a fault, with single points of it and of the perfect crystal, in VASP, 2 runs (24 to 44 atoms): 534 to 1,458 s each on 32 vCPUs (AMD EPYC).", "a search of a guest's sites and forms on the learned potential PET-MAD (288 atoms): 132 s on 16 vCPUs (AMD EPYC).", "r²SCAN runs of the wide cell without a guest, in VASP, 2 runs (288 atoms): 1,097 to 5,786 s each on 32 vCPUs (AMD EPYC).", "r²SCAN relaxation and single point of a guest at one site, in VASP, 6 runs (288 atoms): 4,317 to 5,548 s each on 32 vCPUs (AMD EPYC).", "HSE06 single points on r²SCAN's structures, in VASP, 3 runs (288 atoms): 5,408 to 7,682 s each on 32 vCPUs (AMD EPYC).", "PBEsol search for the perfect crystal's volume, in VASP (2 atoms): 11 s on 16 vCPUs (AMD EPYC).", "PBEsol single points on r²SCAN's structures, in VASP, 3 runs (288 atoms): 454 to 724 s each on 32 vCPUs (AMD EPYC)."]}